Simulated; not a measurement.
{"material": "amorphous Si₇₉Sr₂₁ oxynitride with 23% N", "family": "silicate, aluminate and oxynitride glasses", "design": {"Al": 0, "Mg": 0, "Sr": 21, "La": 0, "Y": 0, "Sc": 0, "Ta": 0, "Ti": 0, "nitrogen": 23}, "nominal_atomic_percent": {"Si": 30.32, "Sr": 8.06, "O": 47.45, "N": 14.17}, "method": "One small cell of this glass, which a learned potential quenched from the melt. r²SCAN in the DFT code relaxed the atoms without spin, in a cell whose volume the potential had set, and HSE06 was run on the result. A gap lies between a cell's highest filled and lowest empty levels at Γ, so tail and defect states count. The formation energy is from the elements' crystals and O₂ and N₂ molecules, with no correction. The quench is many orders of magnitude faster than any real melt's, and the glass has no hydrogen or pores, so a deposited film may be denser or lighter. This composition may crystallise, unmix or lose nitrogen when it is really melted.", "check_against_measurements": "None of these values has been checked against measurements.", "atoms_in_the_cell": {"N": 10, "O": 37, "Si": 23, "Sr": 6}, "shows_crystalline_order": false, "formation_energy_ev_per_atom": -2.541, "r2scan_gap_ev": 3.616, "hse06_gap_ev": 4.562, "relaxation": {"converged": true, "steps": 8, "energy_change_ev": -0.144, "largest_force_left_ev_per_angstrom": 0.071}, "structure_from_the_learned_potential": {"cubic_cell_side_angstrom": 10.193, "positions_angstrom": {"N": [[4.611, 8.255, 5.152], [8.865, 8.629, 7.922], [9.835, 9.913, 4.595], [5.873, 7.169, 1.872], [2.024, 4.916, 9.625], [6.807, 0.066, 9.02], [2.63, 7.836, 9.888], [4.409, 3.826, 5.792], [2.778, 2.666, 1.037], [0.258, 6.509, 0.899]], "O": [[5.254, 5.033, 3.456], [0.179, 7.438, 3.398], [8.626, 5.872, 7.746], [7.782, 2.685, 8.858], [9.899, 3.889, 8.323], [10.037, 7.285, 5.889], [2.788, 3.801, 3.536], [10.167, 2.389, 4.755], [1.755, 2.323, 8.665], [8.204, 5.762, 2.495], [4.351, 5.793, 7.682], [2.377, 1.132, 3.263], [4.745, 2.518, 3.19], [3.415, 6.91, 3.074], [6.389, 9.025, 6.57], [3.804, 8.896, 7.739], [3.208, 0.323, 9.623], [7.817, 1.544, 1.109], [7.666, 1.654, 5.034], [4.366, 0.738, 6.204], [7.251, 7.732, 4.123], [1.249, 9.676, 8.031], [8.382, 4.849, 0.077], [6.337, 7.481, 8.591], [6.674, 4.691, 8.227], [0.754, 6.823, 8.325], [4.162, 5.188, 1.101], [9.457, 0.665, 9.467], [2.853, 6.105, 5.459], [0.667, 9.242, 1.411], [6.42, 6.408, 6.196], [9.905, 3.96, 2.145], [4.113, 3.102, 9.305], [1.984, 8.518, 4.894], [9.584, 0.95, 6.9], [8.437, 8.198, 1.783], [2.0, 4.334, 6.979]], "Si": [[9.835, 10.072, 8.099], [4.626, 9.405, 6.444], [4.356, 3.854, 4.158], [7.186, 8.886, 8.159], [3.325, 4.158, 0.221], [5.977, 6.066, 7.745], [9.191, 1.149, 5.265], [2.568, 9.113, 8.851], [9.607, 7.107, 7.484], [7.388, 7.208, 2.539], [10.094, 7.946, 1.821], [6.236, 7.743, 5.344], [8.325, 4.385, 8.695], [0.298, 8.411, 4.72], [1.297, 3.914, 8.414], [2.974, 1.92, 9.68], [9.339, 5.231, 1.335], [7.89, 1.255, 9.714], [1.48, 6.604, 9.804], [3.131, 2.366, 2.667], [3.198, 7.461, 4.601], [3.47, 4.991, 6.539], [4.688, 6.133, 2.341]], "Sr": [[0.103, 1.166, 2.111], [7.359, 3.04, 2.892], [0.606, 4.768, 4.395], [1.953, 1.084, 5.65], [6.111, 2.324, 7.017], [5.038, 8.845, 0.322]]}}, "structure_relaxed_by_dft": {"cubic_cell_side_angstrom": 10.193, "positions_angstrom": {"N": [[4.613, 8.233, 5.137], [8.873, 8.632, 7.909], [9.875, 9.923, 4.635], [5.851, 7.21, 1.895], [2.007, 4.93, 9.671], [6.81, 0.093, 8.964], [2.608, 7.846, 9.9], [4.438, 3.816, 5.808], [2.817, 2.675, 1.045], [0.224, 6.518, 0.915]], "O": [[5.212, 5.086, 3.493], [0.136, 7.431, 3.404], [8.601, 5.875, 7.735], [7.83, 2.677, 8.803], [9.918, 3.922, 8.277], [10.051, 7.267, 5.906], [2.767, 3.808, 3.541], [10.191, 2.381, 4.765], [1.73, 2.344, 8.715], [8.17, 5.763, 2.476], [4.392, 5.802, 7.704], [2.394, 1.121, 3.229], [4.745, 2.553, 3.216], [3.376, 6.917, 3.051], [6.377, 9.002, 6.556], [3.779, 8.865, 7.719], [3.228, 0.338, 9.59], [7.759, 1.549, 1.071], [7.685, 1.66, 5.042], [4.374, 0.706, 6.192], [7.272, 7.722, 4.135], [1.243, 9.674, 8.031], [8.406, 4.818, 0.064], [6.373, 7.48, 8.591], [6.667, 4.669, 8.247], [0.731, 6.819, 8.358], [4.181, 5.195, 1.107], [9.444, 0.645, 9.483], [2.908, 6.086, 5.458], [0.654, 9.25, 1.43], [6.427, 6.388, 6.188], [9.864, 3.943, 2.158], [4.096, 3.134, 9.281], [1.979, 8.486, 4.876], [9.57, 0.976, 6.922], [8.418, 8.229, 1.793], [2.063, 4.35, 7.034]], "Si": [[9.836, 10.09, 8.1], [4.624, 9.377, 6.435], [4.327, 3.882, 4.177], [7.202, 8.893, 8.137], [3.334, 4.174, 0.224], [6.023, 6.062, 7.744], [9.209, 1.161, 5.283], [2.562, 9.109, 8.845], [9.604, 7.104, 7.486], [7.381, 7.226, 2.536], [10.074, 7.962, 1.83], [6.236, 7.73, 5.336], [8.332, 4.372, 8.688], [0.283, 8.393, 4.726], [1.304, 3.936, 8.433], [2.98, 1.931, 9.679], [9.322, 5.22, 1.342], [7.898, 1.267, 9.688], [1.45, 6.616, 9.836], [3.134, 2.381, 2.68], [3.196, 7.443, 4.589], [3.518, 4.995, 6.562], [4.673, 6.159, 2.348]], "Sr": [[0.111, 1.165, 2.119], [7.329, 3.006, 2.864], [0.562, 4.733, 4.374], [1.968, 1.019, 5.589], [6.121, 2.263, 6.99], [5.081, 8.847, 0.294]]}}, "run_times": ["a learned potential's quench at 7 K/ps in LAMMPS, 4 melts to a run, 4 runs (396 atoms): 3,442 to 4,117 s each on 4 vCPUs (AMD EPYC).", "a learned potential's quench of 6 small cells in LAMMPS (83 atoms): 273 s on 4 vCPUs (AMD EPYC).", "r²SCAN relaxation, 6 runs (76 to 83 atoms): 41 to 82 s each on 16 vCPUs (AMD EPYC, Intel Xeon).", "r²SCAN single point, 6 runs (76 to 83 atoms): 9 to 15 s each on 16 vCPUs (Intel Xeon).", "HSE06 single point, 6 runs (76 to 83 atoms): 10 to 40 s each on 16 vCPUs (AMD EPYC, Intel Xeon)."]}